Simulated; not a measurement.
{"property": "segregation of a dopant, solute or vacancy to a planar fault", "host": "NiAl", "host_structure": "B2", "fault": "antiphase boundary on (1 1 0), with a shift of 1/2[1 -1 1]", "guest": "Co on a site of Ni", "series": ["Guests on sites of Ni at the antiphase boundary on (1 1 0), with a shift of 1/2[1 -1 1] in B2 NiAl"], "definition": "A segregation energy is that of the cell with the guest at a site, less that with it at the reference, 11.2 Å from the fault's middle. A negative one means that the fault binds the guest. As the clean fault relaxed, its two sides moved 0.8 Å sideways from the ideal structure's.", "method": "r²SCAN, with plane waves and PAW, in a fixed periodic cell of 144 sites, in which the faults lie 24 Å apart and the guest 8.1 Å from its images. The learned potential PET-MAD, which knows no charge, relaxed 15 starts, with the guest or its neighbours pushed off each site. r²SCAN relaxed every atom, from each ideal site, keeping each start's symmetry. The plane waves faded out smoothly about a cutoff of 510 eV, with Gaussian smearing of 0.2 eV, and energies are taken to zero width. It was relaxed on 3×3×1 k-points, and its energy is on 9×8×2. The DFT code's search for lower electronic states ran on each final structure, on the coarser mesh, and included magnetic ones. PBEsol and RPBE repeated the main sites as single points on r²SCAN's structures, at 390 and 390 eV. The structures were scaled by 0.999 for PBEsol and 1.018 for RPBE, which brings the pure host to that functional's own volume. There is no spin–orbit coupling, and no vibration or temperature. Neighbours are listed out to 3.03 Å, or to 1.22 times the nearest one's distance if that is more.", "known_errors": "These segregation energies haven't been checked against measurements. Wider or longer cells, or denser k-meshes, moved the energies of ten substitutional solutes in nonmagnetic elemental metals by 0.005 eV (5%) on average, and at most by 0.02. Larger cells weren't tried in compounds. A search with three times the starts and no symmetry changed one of 13 cases drawn at random, none of them an interstitial, by over 0.01 eV. That was Ni in TiN, by 0.06, which can leave its site in several directions. A metal's expansion is an estimate, corrected by the finer mesh's stress and a guessed stiffness, and can differ by 0.05 Å from its relaxed structure's.", "doubts": ["Some of these results are doubtful; see the notes after them."], "segregation_energy_on_the_site_nearest_the_fault's_middle_eV": {"r2SCAN": 0.151, "PBEsol": 0.109, "RPBE": 0.098}, "agreement": "The methods agree on the sign. They span 0.053, or 44% of their mean size.", "lowest_site_near_the_fault": {"height_ang": -5.08, "segregation_energy_eV": {"r2SCAN": -0.014, "PBEsol": 0.01, "RPBE": 0.006}}, "sites": [{"height_ang": -1.04, "segregation_energy_eV": {"r2SCAN": 0.151, "PBEsol": 0.109, "RPBE": 0.098}, "r2SCAN": {"without_the_guest": {"neighbours_ang": "2 Al at 2.468, 2 Al at 2.477, 2 Al at 2.484, 1 Al at 2.497, 2 Ni at 2.673, 4 Ni at 2.864", "bader_charge_e": -1.8}, "neighbours_ang": "2 Al at 2.470, 2 Al at 2.474, 2 Al at 2.482, 1 Al at 2.492, 2 Ni at 2.667, 1 Ni at 2.866, 3 Ni at 2.874", "move_off_the_site_ang": 0.01, "bader_charge_e": -1.89, "moment_muB": 1.06, "segregation_on_the_coarser_mesh_eV": 0.148}}, {"height_ang": -3.07, "segregation_energy_eV": {"r2SCAN": -0.004, "PBEsol": -0.058, "RPBE": -0.055}, "r2SCAN": {"without_the_guest": {"neighbours_ang": "2 Al at 2.449, 6 Al at 2.480, 1 Ni at 2.835, 4 Ni at 2.864, 1 Ni at 2.874", "bader_charge_e": -2.0}, "neighbours_ang": "2 Al at 2.455, 2 Al at 2.469, 4 Al at 2.476, 1 Ni at 2.825, 1 Ni at 2.854, 2 Ni at 2.867, 2 Ni at 2.874", "move_off_the_site_ang": 0.02, "bader_charge_e": -2.08, "moment_muB": 1.06, "segregation_on_the_coarser_mesh_eV": -0.005}}, {"height_ang": -5.08, "segregation_energy_eV": {"r2SCAN": -0.014, "PBEsol": 0.01, "RPBE": 0.006}, "r2SCAN": {"without_the_guest": {"neighbours_ang": "2 Al at 2.476, 6 Al at 2.484, 1 Ni at 2.835, 2 Ni at 2.864, 3 Ni at 2.874", "bader_charge_e": -1.92}, "neighbours_ang": "8 Al at 2.482, 1 Ni at 2.840, 3 Ni at 2.863, 2 Ni at 2.877", "move_off_the_site_ang": 0.0, "bader_charge_e": -1.94, "moment_muB": 1.18, "segregation_on_the_coarser_mesh_eV": -0.016}}, {"height_ang": -9.14, "segregation_energy_eV": {"r2SCAN": 0.008}, "r2SCAN": {"without_the_guest": {"neighbours_ang": "8 Al at 2.481, 1 Ni at 2.856, 5 Ni at 2.864", "bader_charge_e": -1.93}, "neighbours_ang": "6 Al at 2.479, 2 Al at 2.483, 1 Ni at 2.850, 3 Ni at 2.857, 2 Ni at 2.877", "move_off_the_site_ang": 0.0, "bader_charge_e": -1.98, "moment_muB": 1.14, "segregation_on_the_coarser_mesh_eV": 0.012}}, {"height_ang": -11.16, "role": "the reference", "stands_at_eV": 0.0, "r2SCAN": {"without_the_guest": {"neighbours_ang": "8 Al at 2.480, 6 Ni at 2.864", "bader_charge_e": -1.94}, "neighbours_ang": "8 Al at 2.480, 4 Ni at 2.858, 2 Ni at 2.877", "move_off_the_site_ang": 0.0, "bader_charge_e": -1.97, "moment_muB": 1.16}}], "relaxation_volume_at_the_reference_from_the_cell's_pressure_r2SCAN_ang3": 0.2, "clean_fault_r2SCAN": {"energy_mJ_per_m2": 550, "expansion_along_the_normal_ang": 0.09, "volume_for_each_site_ang3": 11.79}, "perfect_crystal_r2SCAN": {"space_group": "Pm-3m (221)", "unstrained_cell_to_which_the_indices_refer": {"a_ang": 2.864, "b_ang": 2.864, "c_ang": 2.864, "alpha": 90.0, "beta": 90.0, "gamma": 90.0}, "bulk_modulus_at_fixed_shape_and_sites_GPa": 176}, "structures_r2SCAN": {"about": "The atoms are those nearest the guest, in Å from it, with z along the fault's normal.", "cell_ang": [[0.0, 8.1, 0.0], [-8.592, 0.0, 0.0], [-1.432, -2.842, 24.389]], "at_a_height_of_-1.04_ang": ["Co 0.000 0.000 0.000", "Al 1.429 0.009 -2.014", "Al -1.431 0.009 -2.013", "Al 1.435 -2.015 -0.049", "Al -1.436 -2.015 -0.049", "Al 1.425 2.031 -0.041", "Al -1.427 2.031 -0.041", "Al 0.000 1.260 2.150", "Ni 1.431 -0.769 2.115", "Ni -1.432 -0.769 2.116", "Ni -0.002 -2.019 -2.034", "Ni -0.001 2.030 -2.032", "Ni 2.874 0.005 -0.005", "Ni -2.875 0.005 -0.005", "Al 0.000 -2.792 2.149", "Al -2.862 1.253 2.153", "Al 2.863 1.254 2.153", "Ni 0.000 -4.045 -0.007", "Ni -0.001 0.036 -4.049", "Ni 2.866 -2.018 -2.036", "Ni -2.868 -2.018 -2.036", "Ni 2.865 2.037 -2.032", "Ni -2.868 2.037 -2.032", "Ni -1.437 3.292 2.119", "Ni 1.437 3.293 2.118", "Al 0.000 -0.769 4.122", "Al -2.865 -2.794 2.153", "Al 2.866 -2.794 2.153", "Ni 1.431 1.259 4.138", "Ni -1.431 1.258 4.138"], "at_the_reference": ["Co 0.000 0.000 0.000", "Al 1.435 -2.022 0.000", "Al -1.435 -2.022 0.000", "Al 1.433 0.000 2.025", "Al 1.434 2.023 0.001", "Al -1.433 0.000 2.025", "Al -1.434 2.023 0.001", "Al 1.434 0.003 -2.025", "Al -1.433 0.003 -2.025", "Ni 0.000 2.018 2.022", "Ni 0.000 -2.018 -2.022", "Ni 0.000 -2.023 2.021", "Ni 0.001 2.023 -2.021", "Ni 2.877 0.001 0.002", "Ni -2.877 0.001 0.002", "Ni 0.000 -4.049 0.002", "Ni -0.001 0.006 4.053", "Ni 2.868 2.026 2.031", "Ni -2.868 -2.025 -2.031", "Ni -2.868 2.025 2.030", "Ni 2.869 -2.025 -2.031", "Ni 2.868 -2.030 2.031", "Ni -2.868 -2.030 2.031", "Ni 2.869 2.030 -2.031", "Ni -2.868 2.030 -2.031", "Ni 0.000 0.006 -4.059"]}, "notes_on_the_results": {"doubts": ["In PBEsol the largest moments at the main sites are 0, 0, 0 and 0 μB, unlike r²SCAN's, so its energies are of another magnetic state.", "In RPBE the largest moments at the main sites are 0.19, 0.42, 0 and 0.4 μB, unlike r²SCAN's, so its energies are of another magnetic state."]}, "run_times": ["r²SCAN relaxation of the perfect crystal, in the DFT code (2 atoms): 16 s on 8 vCPUs (AMD EPYC).", "a search of a boundary's structures on the learned potential PET-MAD (24 atoms): 40 s on 16 vCPUs (AMD EPYC).", "r²SCAN relaxation of a fault, with single points of it and of the perfect crystal, in the DFT code (24 atoms): 543 s on 16 vCPUs (AMD EPYC).", "a search of a guest's sites and forms on the learned potential PET-MAD (144 atoms): 30 s on 16 vCPUs (Intel Xeon).", "r²SCAN runs of the wide cell without a guest, in the DFT code, 2 runs (144 atoms): 330 to 497 s each on 16 vCPUs (AMD EPYC).", "r²SCAN relaxation and single point of a guest at one site, in the DFT code (144 atoms): 73 s on one H100.", "r²SCAN relaxation and single point of a guest at one site, in the DFT code, 4 runs (144 atoms): 68 to 71 s each on one H200.", "PBEsol search for the perfect crystal's volume, in the DFT code (2 atoms): 5 s on 8 vCPUs (AMD EPYC).", "PBEsol single points on r²SCAN's structures, in the DFT code, 2 runs (144 atoms): 643 to 726 s each on 32 vCPUs (AMD EPYC).", "PBEsol single points on r²SCAN's structures, in the DFT code, 2 runs (144 atoms): 39 to 44 s each on one H200.", "RPBE search for the perfect crystal's volume, in the DFT code (2 atoms): 7 s on 8 vCPUs (AMD EPYC).", "RPBE single points on r²SCAN's structures, in the DFT code, 4 runs (144 atoms): 1,170 to 1,328 s each on 32 vCPUs (AMD EPYC, Intel Xeon)."]}